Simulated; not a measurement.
{"series": "Pairs of an interstitial H with a defect between the sites in β-Ga2O3, at the charge +2", "what_changes": "the partner", "about": "These values are gathered from the members' own records, and the series may have further members that aren't given here. A pair of members is compared in the methods that have both. The methods disagree on it if two put it in opposite orders, each by more than any stated margin, and it's otherwise too close to tell if one is within that margin. Signs are counted likewise. A percentage is null where the mean size is within the margin. Agreement between methods doesn't show that they're right.", "quantities": [{"quantity": "the relaxation volume with the Fermi level tied to the conduction band's edge, in Å³", "methods_and_checks": ["Plane-wave PAW DFT, from supercells' stresses, with each method on its own lattice. Against measurements, and as a share of their mean size, HSE06 missed the volumes of 12 dopants in Si, Ge, GaAs and diamond by 20% on average, the pressure shifts of 16 levels in Si, Ge, GaAs and InP by 19%, and the traceless dipoles of 6 defects in Si and diamond by 26%, with every clear sign right. Most of those levels' shifts are largely the band's own. No other host was checked, and so no oxide or nitride."], "members": [{"member": "an interstitial H", "note": "In the search this pair lay above its separated parts at every Fermi level, so it isn't bound, and would last only while they can't move.", "HSE06": 21.1, "DD-r²SCAN": 20.1, "r²SCAN": 20.2}, {"member": "an interstitial O", "note": "In the search this pair lay above its separated parts at every Fermi level, so it isn't bound, and would last only while they can't move.", "HSE06": 27.1, "DD-r²SCAN": 26.2, "r²SCAN": 26.0}], "agreement": {"margin": 0.7, "all methods": {"on_each_member's_sign": {"agree": 2, "disagree": 0}, "on_each_pair's_order": {"agree": 1, "disagree": 0}}, "DD-r²SCAN against HSE06": {"on_each_member's_sign": {"agree": 2, "disagree": 0}, "on_each_pair's_order": {"agree": 1, "disagree": 0}, "mean_difference": -0.95, "mean_absolute_difference_as_percent_of_the_mean_size": 3.9, "mean_absolute_difference_in_changes_between_members_as_percent_of_their_mean_size": 1.7}, "r²SCAN against HSE06": {"on_each_member's_sign": {"agree": 2, "disagree": 0}, "on_each_pair's_order": {"agree": 1, "disagree": 0}, "mean_difference": -1.0, "mean_absolute_difference_as_percent_of_the_mean_size": 4.1, "mean_absolute_difference_in_changes_between_members_as_percent_of_their_mean_size": 3.3}}}]}